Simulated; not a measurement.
{"formula": "ScRu6Ga5", "space_group": "Immm", "property": "Bader charges", "method": {"name": "r²SCAN, with Bader's analysis of the density", "program": "our DFT code", "known_error": "In our tests on over 100 crystals, our DFT code's and VASP's mean charges of an element differed by 0.01 e in the median, and by about 0.3 e at most, in perchlorates, where our DFT code's match a calculation with all the electrons."}, "notes": ["Sites are numbered by element in the order of the structure's list, and are given only where an element's atoms differ by 0.05 e or more.", "A Bader charge is not an oxidation state: in a salt it's usually smaller, and in an alloy it also counts how the atoms share the space.", "Our own script averages the atoms' charges, and gives any maximum of the density on a bond between two like atoms of a non-metal or metalloid to those atoms.", "Electrons between the atoms, as in an electride, count as an atom's unless the density has a maximum there."], "caution": "The crystal's structure or ground state is in some doubt; see the notes after the results.", "structure": {"cell": {"a": 4.301, "b": 6.064, "c": 12.837}, "sites": [["Sc", "2a", 0, 0, 0], ["Ru", "4h", 0, 0.2322, 0.5], ["Ru", "8l", 0, 0.2606, 0.1736], ["Ga", "2d", 0.5, 0, 0.5], ["Ga", "4i", 0, 0, 0.3311], ["Ga", "4j", 0.5, 0, 0.1571]], "relaxed_in": "r²SCAN", "starting_structure": "a guess, made by putting other elements into another crystal's structure, and relaxing or resizing it with learned potentials"}, "values": {"mean_charges_e": {"Sc": 1.53, "Ru": -0.61, "Ga": 0.43}, "charges_of_unlike_sites_e": {"Ru1": -0.71, "Ru2": -0.57, "Ga1": 0.43, "Ga2": 0.48, "Ga3": 0.38}, "mean_basin_volumes_Å3": {"Sc": 9.2, "Ru": 16.8, "Ga": 11.4}}, "ground_state": {"method": "r²SCAN", "program": "our DFT code", "energy_above_hull_meV_per_atom": 0, "magnetic_order": "ferromagnetic", "kind_of_order_is_decided_in_this_method": false}, "notes_on_the_results": {"notes": ["The remaining notes are on the crystal's structure and ground state.", "Learned potentials relaxed some other structures of this formula and put them higher, and DFT didn't calculate them, so one may still be lower.", "The magnetic order is undecided, since the lowest states are too close to rank with confidence. DFT often gives a metal weak moments that the real one lacks, so this one's may not be real.", "The ground state leaves out spin–orbit coupling, which is strong on Ru, and can change or remove the moments, and with them the order and any gap."]}, "run_times": {"this_property": ["Our DFT code, r²SCAN single point with Bader charges (12 atoms, 540 k-points, spin-polarised): 44 s on 16 vCPUs (Intel Xeon)."]}}